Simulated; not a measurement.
{"property": "local vibrational modes of a defect", "host": "β-Ga₂O₃", "formula": "Ga2O3", "defect": "Al on a site of Ga", "symbol": "Al_Ga", "charge": "0", "space_group_of_the_host": "C2/m", "series": ["Local modes of an atom on a site of Ga in β-Ga₂O₃", "Local modes of Al_Ga in β-Ga₂O₃, by charge", "Local modes of Al_Ga(0) across hosts"], "method": "Every value is calculated by DFT, and not measured, in the plane-wave PAW program VASP 6.6.1, and is in the meta-GGA r²SCAN unless it's under another method's name. The cell has 80 sites, on the lattice of r²SCAN in our DFT code, with one mean-value k-point, a cutoff of 500 eV and the PAW files Al, Ga_d_GW and O_GW_new. Each run began with a rough one in PBEsol. The form and spin that it starts from were the lowest at this charge in HSE06, in a search of many sites, shapes and spins in our DFT code, on an earlier build, in which this charge is stable for some Fermi levels. That leaves out states whose carrier spreads into the host's bands. Such a search misses a lower form in about 4% of cases. r²SCAN relaxed that start, and moved the light atom (Al#1) by ±0.02 Å along three axes. The other force constants began as the perfect supercell's in r²SCAN, with guessed springs for new bonds. Those that a local mode needs were then calculated, by further moves along it, until at least 95% of it lay along calculated moves. That analysis is by our own code. To compare methods, the screened hybrid HSE06 and the GGAs PBEsol and RPBE were each set to relax the defect in that cell, and to move one light atom there along its stiffest axis. All keep that one lattice. Each method's own would change its values. There is no dispersion term, spin–orbit coupling, temperature or zero-point expansion of the lattice.", "lab_check": "For modes of heavier atoms, r²SCAN passed a check against 45 measured lines in semiconductors, with none in an oxide. It found no mode for one. Its harmonic values of the rest were 2.0% off on average and 9% at worst, and its changes between defects in one host were 8% off, with the right sign in 269 of the 270 that were over 3%. HSE06 was about 2% off, and PBEsol and RPBE 3 to 4% too low. Over both H and heavier atoms, 45 isotope shifts were 4.6% off. Most of the measured lines were read in abstracts, reviews and tables, and no mode in a gap of the host's bands was among them.", "known_error": "In 95 defects in oxides, nitrides and other crystals with wide gaps, a cell of about twice this size changed local modes by 0.5% on average and 2.6% at most, but for one that relaxed otherwise. A 2×2×2 k-mesh changed those of about 120 defects by 0.2% on average and 3% at most. Harder PAW files at 950 eV changed 115 defects' modes by 0.5% on average and 7% at most. Moving every atom changed three defects' by at most 0.2%. A mode near a band's edge can count as local in one cell and not in another, and one can be missed if it's weakly localised, above all in a gap, or if it lies mostly on a displaced neighbour. Under 1,000 cm⁻¹ HSE06's values, which come from its forces, are now and then rough. ", "definitions": "A local mode here lies outside the perfect crystal's phonon bands (over 1% above their top, or in a gap and 2.5% clear of them), and has at least 30% of its kinetic energy on the light atoms and their neighbours. The defect's other atoms may have modes of their own, which are given apart, and only where they were calculated and lie over 2% above the bands. The point group is that of the atoms within about 3 Å of the defect, to 0.05 Å. Modes that it makes degenerate are given as one, at their mean, since the cell's shape and its k-points can split them, and can lower the point group too. Wavenumbers are harmonic unless they're called anharmonic, and are for each element's commonest isotope. Whether a mode shows in infrared absorption or Raman scattering isn't calculated. A light atom's force constants and own wavenumbers are with every other atom held, along its three principal axes, and aren't lines of a spectrum. Its quartiles are those of the wavenumbers among which its kinetic energy along that axis is shared once all atoms move. Inside the host's bands these are rough, since they rest mostly on the perfect crystal's force constants, and are no sharp lines. A small v is a vacancy.", "structure_in_r²SCAN": {"shape": "One Al lies on a 6-fold site of Ga, with 6 O at 1.88 to 2.00 Å.", "point_group": "Cs", "atoms_Å": {"Al#1": "0.000 0.000 0.000", "O#2": "-1.851 0.000 -0.335", "O#3": "0.336 1.455 -1.151", "O#4": "0.335 -1.455 -1.152", "O#5": "1.841 0.001 0.642", "O#6": "-0.175 -1.464 1.351", "O#7": "-0.175 1.467 1.351"}, "largest_force_left_eV/Å": 0.003}, "electrons_in_r²SCAN": {"net_spin_μB": 0, "least_gap_within_one_spin_at_the_k_point_eV": 3.98, "energies_of_other_net_spins_above_it_unrelaxed_eV": {"2 μB": 3.95}}, "top_of_the_host's_phonon_bands_in_r²SCAN": "809 cm⁻¹, from the force constants of a perfect cell of 170 sites. Those lack the long-range field of the longest longitudinal optical waves, which may lie higher, or in a gap. Without that field a gap among the optical bands can also close, and a mode in it then isn't listed.", "local_modes": "In r²SCAN none was found about Al#1, whose motion is shared among the host's own modes, or only weakly localised.", "light_atoms_in_r²SCAN": [{"atom": "Al#1", "neighbours_Å": {"O#2": 1.881, "O#3": 1.885, "O#4": 1.886, "O#5": 1.95, "O#6": 2.0, "O#7": 2.002}, "principal_axes": [{"axis": "0.03 1.00 0.00", "force_constant_eV/Å²": 19.0, "own_wavenumber_cm⁻¹": 438, "quartiles_cm⁻¹": [340, 430, 510]}, {"axis": "0.91 -0.03 0.41", "force_constant_eV/Å²": 18.6, "own_wavenumber_cm⁻¹": 433, "quartiles_cm⁻¹": [370, 430, 470]}, {"axis": "0.41 -0.01 -0.91", "force_constant_eV/Å²": 14.9, "own_wavenumber_cm⁻¹": 388, "quartiles_cm⁻¹": [270, 380, 430]}]}], "own_wavenumber_of_Al#1_along_its_stiffest_axis": {"by_method_cm⁻¹": {"r²SCAN": 438, "HSE06": 432, "PBEsol": 430, "RPBE": 437}, "methods'_range_as_%_of_their_mean": 1.9}, "bonds_by_method_Å": {"mean from Al#1 to O#2, O#3, O#4 and O#5": {"r²SCAN": 1.9, "HSE06": 1.902, "PBEsol": 1.906, "RPBE": 1.902}}, "host_crystal": {"primitive_cell_Å": ["0.0000 3.0398 0.0000", "-1.3888 0.0000 5.6410", "6.1283 -1.5199 0.0022"], "supercell_matrices": {"80 sites": [[-1, 1, -1], [2, 0, -1], [-3, -1, -1]]}}, "run_times": ["r²SCAN relaxation, force constants and local modes, in VASP, in the small cell (80 atoms): 894 s on 16 vCPUs (AMD EPYC).", "HSE06 relaxation and displacements, in VASP, in the small cell (80 atoms): 1,577 s on 32 vCPUs (Intel Xeon).", "PBEsol relaxation and displacements, in VASP, in the small cell (80 atoms): 238 s on 16 vCPUs (Intel Xeon).", "RPBE relaxation and displacements, in VASP, in the small cell (80 atoms): 355 s on 16 vCPUs (Intel Xeon).", "r²SCAN single point at another spin, in VASP, in the small cell (80 atoms): 472 s on 16 vCPUs (AMD EPYC)."]}